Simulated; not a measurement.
{"subject": "Diffusion of H along the (11-21)[1-100] symmetric tilt boundary of Ru (hcp)", "series": ["Solutes and the host's own atoms diffusing along the (11-21)[1-100] symmetric tilt boundary of Ru (hcp), in which the moving element changes", "Diffusion of H along grain boundaries of Ru (hcp), in which the boundary changes", "Diffusion of H along the (11-21)[1-100] symmetric tilt boundary of metals, in which the host changes"], "method": "Plane-wave PAW r²SCAN, at a cutoff of 510 eV, with no spin–orbit coupling, zero-point energy, tunnelling or entropy. The periodic cell has 160 sites and one defect, 9.4 Å from its images. Its size is fixed, as are the atoms at its second boundary, 12.9 Å away. The perfect crystal's cell has 96 sites, and meshes that are about as dense. A learned potential proposed the defect's forms and the hops between them, some of several atoms at once, within about 4.5 Å of the boundary. An optimiser of ours then relaxed on r²SCAN's forces the forms that might be lowest, and the forms and saddles of the lowest routes, aiming at 0.03 eV/Å, on 5 k-points and with a Gaussian smearing of 0.25 eV. Those runs had no spin. Hops in which atoms pass from site to site in a ring round the cell were left out. Each relaxed hop was traced from end to end, in steps that move no atom by more than about 0.7 Å, so a short one may have no points but its ends and its top. No frequencies were calculated. Each energy is a single point on 29 k-points, with a search for lower electronic states, extrapolated from a smearing of 0.15 eV. There the program solves a few k-points and interpolates to the rest, and the search's trials take a coarser mesh. The other methods are such single points on r²SCAN's deciding structures, on 29 k-points, scaled to their own volume of Ru: PBEsol (480 eV, lengths × 0.9954) and RPBE (480 eV, lengths × 1.0116). Lengths, charges and moments are r²SCAN's. A route is a chain of hops that carries H on without end, at least partly along the named direction, and its migration barrier is its highest point over that defect's lowest form. Each activation energy counts from the lowest state in its own cell, so where the boundary binds the mover it can have a higher one than the crystal and still carry more. An activation energy adds the cost of forming that defect from the lowest state of H in the same cell, with the host's atoms taken from or given to the perfect crystal. H was made to travel only as an interstitial.", "known_errors": "In random cases without a gap, a second search, twice as hard and on another potential, changed the easiest direction's value by 0.03 eV on average (2% of the mean value), and by over 0.1 eV in 4 of 32, and the other direction's by 0.02 eV on average (1% of the mean value), and by over 0.1 eV in 3 of 32. In tests, mostly of metals' grain boundaries, a new search in a cell of about twice the area changed the easiest direction's value by 0.15 eV on average (8% of the mean value), and by over 0.1 eV in 7 of 12, and the other direction's by 0.13 eV on average (6% of the mean value), and by over 0.1 eV in 3 of 11. One ordered boundary or interface at 0 K isn't a real one, which is more disordered and has many routes.", "lab_check": "This sort missed its lab check, of activation energies in metals. Differences between guests in one metal were off by 0.41 eV, or 148% of their measured size. Differences between metals' self-diffusion were off by 0.50 eV, or 54% of their measured size. Most guests' measurements are of the triple product, which includes segregation, and were compared with the route's top over the guest in the perfect crystal. The median of three of our higher-energy boundaries stood for a polycrystal. Each was taken in its easiest direction, though a real polycrystal needs the harder ones too.", "clean_boundary": {"method": "r²SCAN", "crystal": "hcp", "disorientation_deg": 35.21, "energy_J_m2": 0.995, "excess_volume_A": 0.05, "work_of_separation_J_m2": 6.13, "roomiest_hole_radius_A": 1.89, "roomiest_hole_radius_in_the_bulk_A": 1.89, "repeat_in_coincidence_cells": 1, "found_by": "A search of 2,897 trials on interatomic potentials, ranked by the learned PET-MAD, varied the grains' slide, the boundary's number of atoms and its repeat, at the crystal's composition. r²SCAN relaxed the lowest candidates, and this is the lowest of those that ended soundly, or the simplest that ties with it."}, "in_the_perfect_crystal": [{"defect": "H on a site", "searched": {"PET-MAD": {"starts": 5, "forms": 1}, "r²SCAN": {"forms": 1}}, "forms": [{"form": "A", "H": {"neighbours_A": {"Ru": [1.92, 1.93, 1.98, 1.98, 2.4]}, "next_atom_beyond_those_A": 3.05, "Voronoi_volume_A3": 11.5, "from_the_nearest_Ru_site_A": 1.4, "Bader_charge_e": -0.18}, "over_the_lowest_form_eV": {"r²SCAN": 0.0}}], "lowest_form_over_the_lowest_state_of_H_here_eV": {"r²SCAN": 2.39, "PBEsol": 2.6, "RPBE": 2.27}}, {"defect": "H as an interstitial", "searched": {"PET-MAD": {"starts": 23, "forms": 2, "paths": 16}, "r²SCAN": {"forms": 1, "paths": 1}}, "forms": [{"form": "A", "H": {"neighbours_A": {"Ru": [1.93, 1.93, 1.93, 1.93, 1.93, 1.93]}, "next_atom_beyond_those_A": 3.31, "Voronoi_volume_A3": 7.2, "Bader_charge_e": -0.23}, "over_the_lowest_form_eV": {"r²SCAN": 0.0}}], "lowest_form_over_the_lowest_state_of_H_here_eV": {"r²SCAN": 0.0, "PBEsol": 0.0, "RPBE": 0.0}, "main_hops": [{"hop": 1, "between_forms": ["A", "A"], "atoms_that_move_A": [["H", 2.13]], "H_at_the_top": {"neighbours_A": {"Ru": [1.67, 1.67, 1.67]}, "next_atom_beyond_those_A": 2.65, "Voronoi_volume_A3": 8.2, "Bader_charge_e": -0.23}, "top_over_its_two_ends_eV": {"r²SCAN": [0.52, 0.52]}, "top_over_the_lowest_form_eV": {"r²SCAN": 0.52}}], "lowest_route_in_any_direction": {"hops_in_a_repeat": 2, "repeat_A": 4.26, "highest_hop": 1, "migration_barrier_eV": {"r²SCAN": 0.52, "PBEsol": 0.58, "RPBE": 0.49}}}], "at_the_boundary": [{"defect": "H on a site", "searched": {"PET-MAD": {"starts": 23, "forms": 11}, "r²SCAN": {"forms": 6}}, "forms": [{"form": "A", "H": {"height_A": 1.0, "neighbours_A": {"Ru": [1.84, 1.85, 1.87]}, "next_atom_beyond_those_A": 2.68, "Voronoi_volume_A3": 12.1, "from_the_nearest_Ru_site_A": 1.1, "Bader_charge_e": -0.19}, "over_the_lowest_form_eV": {"r²SCAN": 0.0}}, {"form": "B", "H": {"height_A": 1.35, "neighbours_A": {"Ru": [1.81, 1.83, 2.02]}, "next_atom_beyond_those_A": 2.59, "Voronoi_volume_A3": 11.8, "from_the_nearest_Ru_site_A": 1.2, "Bader_charge_e": -0.18}, "over_the_lowest_form_eV": {"r²SCAN": 0.06}}, {"form": "C", "H": {"height_A": 2.34, "neighbours_A": {"Ru": [1.84, 1.85, 1.88]}, "next_atom_beyond_those_A": 2.53, "Voronoi_volume_A3": 11.7, "from_the_nearest_Ru_site_A": 1.18, "Bader_charge_e": -0.19}, "over_the_lowest_form_eV": {"r²SCAN": 0.09}}], "lowest_form_over_the_lowest_state_of_H_here_eV": {"r²SCAN": 1.46, "PBEsol": 1.65, "RPBE": 1.4}}, {"defect": "H as an interstitial", "searched": {"PET-MAD": {"starts": 76, "forms": 26, "paths": 552}, "r²SCAN": {"forms": 9, "paths": 4, "further_tops_looked_at": 7}}, "forms": [{"form": "A", "H": {"height_A": 0.95, "neighbours_A": {"Ru": [1.86, 1.88, 1.97, 1.99, 1.99, 1.99]}, "next_atom_beyond_those_A": 3.16, "Voronoi_volume_A3": 7.4, "Bader_charge_e": -0.22}, "over_the_lowest_form_eV": {"r²SCAN": 0.0}}, {"form": "B", "H": {"height_A": 1.63, "neighbours_A": {"Ru": [1.9, 1.91, 1.91, 1.94, 1.95, 1.96]}, "next_atom_beyond_those_A": 3.27, "Voronoi_volume_A3": 7.2, "Bader_charge_e": -0.23}, "over_the_lowest_form_eV": {"r²SCAN": 0.01}}, {"form": "C", "H": {"height_A": 0.24, "neighbours_A": {"Ru": [1.82, 1.83, 1.93, 1.97, 2.07, 2.26]}, "next_atom_beyond_those_A": 3.14, "Voronoi_volume_A3": 7.8, "Bader_charge_e": -0.22}, "over_the_lowest_form_eV": {"r²SCAN": 0.03}}, {"form": "D", "H": {"height_A": 0.05, "neighbours_A": {"Ru": [1.74, 1.78, 1.81, 1.82]}, "next_atom_beyond_those_A": 2.79, "Voronoi_volume_A3": 8.4, "Bader_charge_e": -0.25}, "over_the_lowest_form_eV": {"r²SCAN": 0.2}}], "lowest_form_over_the_lowest_state_of_H_here_eV": {"r²SCAN": 0.0, "PBEsol": 0.0, "RPBE": 0.0}, "main_hops": [{"hop": 1, "between_forms": ["C", "C"], "atoms_that_move_A": [["H", 1.44]], "H_at_the_top": {"height_A": 0.0, "neighbours_A": {"Ru": [1.83, 1.83, 1.85, 1.85]}, "next_atom_beyond_those_A": 2.51, "Voronoi_volume_A3": 7.8, "Bader_charge_e": -0.19}, "top_over_its_two_ends_eV": {"r²SCAN": [0.06, 0.06]}, "top_over_the_lowest_form_eV": {"r²SCAN": 0.09}}, {"hop": 2, "between_forms": ["D", "A"], "atoms_that_move_A": [["H", 1.42]], "H_at_the_top": {"height_A": 0.32, "neighbours_A": {"Ru": [1.71, 1.76, 1.85]}, "next_atom_beyond_those_A": 2.14, "Voronoi_volume_A3": 8.0, "Bader_charge_e": -0.2}, "top_over_its_two_ends_eV": {"r²SCAN": [0.06, 0.26]}, "top_over_the_lowest_form_eV": {"r²SCAN": 0.26}}, {"hop": 3, "between_forms": ["D", "C"], "atoms_that_move_A": [["H", 1.58]], "H_at_the_top": {"height_A": 0.19, "neighbours_A": {"Ru": [1.71, 1.71, 1.73]}, "next_atom_beyond_those_A": 2.26, "Voronoi_volume_A3": 8.3, "Bader_charge_e": -0.24}, "top_over_its_two_ends_eV": {"r²SCAN": [0.15, 0.32]}, "top_over_the_lowest_form_eV": {"r²SCAN": 0.35}}, {"hop": 4, "between_forms": ["A", "C"], "atoms_that_move_A": [["H", 2.43]], "H_at_the_top": {"height_A": 0.79, "neighbours_A": {"Ru": [1.69, 1.69, 1.71]}, "next_atom_beyond_those_A": 2.42, "Voronoi_volume_A3": 8.5, "Bader_charge_e": -0.23}, "top_over_its_two_ends_eV": {"r²SCAN": [0.48, 0.45]}, "top_over_the_lowest_form_eV": {"r²SCAN": 0.48}}], "lowest_route_along_[1-100]": {"hops_in_a_repeat": 4, "repeat_A": {"[1-100]": 2.34, "[11-2-6]": 4.47}, "highest_hop": 4, "migration_barrier_eV": {"r²SCAN": 0.48, "PBEsol": 0.55, "RPBE": 0.46}}, "lowest_route_along_[11-2-6]": {"hops_in_a_repeat": 4, "repeat_A": {"[1-100]": 2.34, "[11-2-6]": 4.47}, "highest_hop": 4, "migration_barrier_eV": {"r²SCAN": 0.48, "PBEsol": 0.55, "RPBE": 0.46}}}], "result": {"in the perfect crystal": {"carried_in_r²SCAN_by": "H as an interstitial", "activation_energy_eV": {"r²SCAN": 0.52, "PBEsol": 0.58, "RPBE": 0.49}}, "along [1-100]": {"carried_in_r²SCAN_by": "H as an interstitial", "activation_energy_eV": {"r²SCAN": 0.48, "PBEsol": 0.55, "RPBE": 0.46}}, "along [11-2-6]": {"carried_in_r²SCAN_by": "H as an interstitial", "activation_energy_eV": {"r²SCAN": 0.48, "PBEsol": 0.55, "RPBE": 0.46}}, "segregation_energy_eV_negative_if_bound": {"r²SCAN": 0.02, "PBEsol": 0.01, "RPBE": 0.01}, "easiest_top_over_the_lowest_state_in_the_perfect_crystal_eV": {"r²SCAN": 0.5, "PBEsol": 0.57, "RPBE": 0.47}, "easiest_direction_less_the_perfect_crystal_eV": {"r²SCAN": -0.04, "PBEsol": -0.03, "RPBE": -0.04}, "agreement": "In r²SCAN, PBEsol and RPBE the difference is within 0.05 eV of zero.", "with_the_segregation_energy_counted": {"about": "That difference plus the segregation energy is the change in the activation energy of the flux of H, while it's dilute and in equilibrium with the perfect crystal. A strongly bound one soon fills its sites, and then gains less.", "easiest_direction_less_the_perfect_crystal_eV": {"r²SCAN": -0.02, "PBEsol": -0.02, "RPBE": -0.03}, "agreement": "In r²SCAN, PBEsol and RPBE the difference is within 0.05 eV of zero."}, "log10_rates": {"about": "The common logarithm of (kT/h) exp(−E/kT), per second, with that activation energy as E. The prefactor is assumed, and entropies and correlation are left out, so it may be off by a few powers of ten.", "at_100_C": {"easiest direction": {"r²SCAN": 6.4, "PBEsol": 5.5, "RPBE": 6.7, "spread": 1.2}, "perfect crystal": {"r²SCAN": 5.9, "PBEsol": 5.1, "RPBE": 6.3, "spread": 1.2}}, "at_400_C": {"easiest direction": {"r²SCAN": 9.6, "PBEsol": 9.0, "RPBE": 9.7, "spread": 0.7}, "perfect crystal": {"r²SCAN": 9.3, "PBEsol": 8.8, "RPBE": 9.5, "spread": 0.7}}}}, "structures": {"of": "H as an interstitial, at the boundary, relaxed in r²SCAN", "cell_A": [[9.3673, 0.0, 0.0], [-4.6836, 8.9433, 0.0], [0.0, 0.0, 25.8807]], "boundary_at_z_A": 12.94, "symbols": "Ru Ru Ru Ru Ru Ru Ru Ru Ru Ru Ru Ru Ru Ru Ru Ru Ru Ru Ru Ru Ru Ru Ru Ru Ru Ru Ru Ru Ru Ru Ru Ru Ru Ru Ru Ru Ru Ru Ru Ru Ru Ru Ru Ru Ru Ru Ru Ru Ru Ru Ru Ru Ru Ru Ru Ru Ru Ru Ru Ru Ru Ru Ru Ru Ru Ru Ru Ru Ru Ru Ru Ru Ru Ru Ru Ru Ru Ru Ru Ru Ru Ru Ru Ru Ru Ru Ru Ru Ru Ru Ru Ru Ru Ru Ru Ru Ru Ru Ru Ru Ru Ru Ru Ru Ru Ru Ru Ru Ru Ru Ru Ru Ru Ru Ru Ru Ru Ru Ru Ru Ru Ru Ru Ru Ru Ru Ru Ru Ru Ru Ru Ru Ru Ru Ru Ru Ru Ru Ru Ru Ru Ru Ru Ru Ru Ru Ru Ru Ru Ru Ru Ru Ru Ru Ru Ru Ru Ru Ru Ru H", "lowest_form_A": [[2.34, 2.52, 0.0], [1.03, 0.38, 0.72], [0.16, 2.82, 1.34], [3.35, 0.81, 1.94], [1.33, 0.81, 23.94], [-0.16, 2.82, 24.54], [3.65, 0.38, 25.16], [0.0, 6.99, 0.0], [-1.31, 4.85, 0.72], [-2.18, 7.29, 1.34], [1.01, 5.28, 1.94], [-1.01, 5.28, 23.94], [-2.5, 7.29, 24.54], [1.31, 4.85, 25.16], [7.02, 2.52, 0.0], [5.72, 0.38, 0.72], [4.84, 2.82, 1.34], [8.03, 0.81, 1.94], [6.02, 0.81, 23.94], [4.53, 2.82, 24.54], [8.33, 0.38, 25.16], [4.68, 6.99, 0.0], [3.38, 4.85, 0.72], [2.5, 7.29, 1.34], [5.69, 5.28, 1.94], [3.68, 5.28, 23.94], [2.18, 7.29, 24.54], [5.99, 4.85, 25.16], [2.5, 3.23, 2.61], [0.97, 1.2, 3.25], [0.19, 3.65, 3.88], [3.31, 1.62, 4.54], [2.53, 4.06, 5.18], [0.97, 2.03, 5.83], [2.52, -0.0, 6.47], [3.31, 2.44, 7.1], [0.18, 0.4, 7.75], [0.96, 2.84, 8.4], [2.53, 0.82, 9.05], [-1.36, 3.26, 9.69], [0.15, 1.23, 10.33], [0.98, 3.62, 10.97], [2.5, 1.64, 11.61], [-1.32, 4.08, 12.22], [0.0, 1.95, 12.94], [1.3, 4.08, 13.69], [2.18, 1.64, 14.28], [-1.01, 3.67, 14.89], [-0.16, 1.25, 15.55], [1.37, 3.27, 16.19], [2.15, 0.82, 16.83], [-0.97, 2.85, 17.48], [-0.19, 0.41, 18.13], [1.37, 2.44, 18.78], [2.16, -0.0, 19.41], [-0.97, 2.04, 20.05], [2.16, 4.07, 20.7], [1.38, 1.62, 21.34], [-0.19, 3.65, 22.0], [3.71, 1.2, 22.63], [2.18, 3.23, 23.28], [0.15, 7.7, 2.61], [-1.37, 5.67, 3.25], [-2.15, 8.12, 3.88], [0.97, 6.09, 4.54], [0.18, 8.54, 5.19], [-1.37, 6.5, 5.83], [0.18, 4.47, 6.47], [0.97, 6.91, 7.1], [-2.15, 4.87, 7.75], [-1.38, 7.32, 8.4], [0.18, 5.29, 9.04], [-3.71, 7.74, 9.69], [-2.19, 5.71, 10.33], [-1.34, 8.14, 10.99], [0.11, 6.14, 11.6], [-3.65, 8.56, 12.22], [-2.32, 6.42, 12.93], [-1.04, 8.57, 13.66], [-0.16, 6.12, 14.29], [-3.35, 8.14, 14.89], [-2.5, 5.71, 15.55], [-0.97, 7.74, 16.19], [-0.19, 5.29, 16.83], [-3.31, 7.32, 17.48], [-2.53, 4.88, 18.13], [-0.97, 6.91, 18.78], [-0.18, 4.47, 19.41], [-3.31, 6.51, 20.05], [-0.19, 8.54, 20.69], [-0.97, 6.1, 21.34], [-2.53, 8.12, 22.0], [1.37, 5.67, 22.64], [-0.16, 7.7, 23.28], [7.18, 3.23, 2.61], [5.65, 1.2, 3.25], [4.87, 3.65, 3.88], [7.99, 1.62, 4.54], [7.21, 4.06, 5.19], [5.65, 2.03, 5.83], [7.21, -0.0, 6.47], [8.0, 2.44, 7.1], [4.87, 0.4, 7.75], [5.65, 2.85, 8.4], [7.21, 0.82, 9.05], [3.32, 3.26, 9.69], [4.84, 1.24, 10.32], [5.7, 3.66, 10.99], [7.18, 1.64, 11.6], [3.42, 4.09, 12.24], [4.69, 1.94, 12.94], [5.97, 4.1, 13.65], [6.86, 1.65, 14.28], [3.67, 3.66, 14.89], [4.53, 1.25, 15.56], [6.05, 3.27, 16.19], [6.84, 0.82, 16.83], [3.72, 2.85, 17.49], [4.5, 0.41, 18.13], [6.06, 2.44, 18.78], [6.84, 0.0, 19.41], [3.71, 2.04, 20.05], [6.84, 4.07, 20.69], [6.06, 1.62, 21.34], [4.5, 3.65, 22.0], [8.4, 1.2, 22.63], [6.87, 3.23, 23.28], [4.84, 7.7, 2.61], [3.31, 5.67, 3.25], [2.53, 8.12, 3.88], [5.65, 6.09, 4.54], [4.87, 8.53, 5.19], [3.31, 6.5, 5.83], [4.86, 4.47, 6.47], [5.65, 6.9, 7.1], [2.53, 4.88, 7.75], [3.31, 7.32, 8.4], [4.87, 5.29, 9.05], [0.97, 7.74, 9.69], [2.51, 5.72, 10.31], [3.35, 8.13, 11.0], [4.86, 6.12, 11.6], [1.02, 8.57, 12.22], [2.33, 6.46, 12.99], [3.65, 8.58, 13.67], [4.52, 6.12, 14.28], [1.33, 8.14, 14.9], [2.19, 5.72, 15.56], [3.71, 7.75, 16.19], [4.49, 5.29, 16.83], [1.37, 7.32, 17.48], [2.15, 4.88, 18.14], [3.71, 6.91, 18.78], [4.5, 4.47, 19.41], [1.37, 6.51, 20.05], [4.5, 8.54, 20.7], [3.72, 6.1, 21.34], [2.15, 8.12, 22.0], [6.05, 5.67, 22.63], [4.53, 7.7, 23.27], [1.71, 5.02, 11.99]], "top_of_the_easiest_route_A": [[2.34, 2.52, 0.0], [1.03, 0.38, 0.72], [0.16, 2.82, 1.34], [3.35, 0.81, 1.94], [1.33, 0.81, 23.94], [-0.16, 2.82, 24.54], [3.65, 0.38, 25.16], [0.0, 6.99, 0.0], [-1.31, 4.85, 0.72], [-2.18, 7.29, 1.34], [1.01, 5.28, 1.94], [-1.01, 5.28, 23.94], [-2.5, 7.29, 24.54], [1.31, 4.85, 25.16], [7.02, 2.52, 0.0], [5.72, 0.38, 0.72], [4.84, 2.82, 1.34], [8.03, 0.81, 1.94], [6.02, 0.81, 23.94], [4.53, 2.82, 24.54], [8.33, 0.38, 25.16], [4.68, 6.99, 0.0], [3.38, 4.85, 0.72], [2.5, 7.29, 1.34], [5.69, 5.28, 1.94], [3.68, 5.28, 23.94], [2.18, 7.29, 24.54], [5.99, 4.85, 25.16], [2.5, 3.23, 2.6], [0.97, 1.21, 3.25], [0.19, 3.66, 3.88], [3.31, 1.64, 4.54], [2.53, 4.08, 5.19], [0.97, 2.04, 5.82], [2.52, 0.02, 6.46], [3.31, 2.46, 7.11], [0.18, 0.43, 7.74], [0.97, 2.87, 8.39], [2.53, 0.85, 9.05], [-1.36, 3.29, 9.68], [0.15, 1.25, 10.32], [0.9, 3.66, 10.89], [2.52, 1.7, 11.6], [-1.3, 4.12, 12.24], [-0.04, 1.94, 12.96], [1.29, 4.06, 13.71], [2.18, 1.6, 14.27], [-1.0, 3.64, 14.91], [-0.16, 1.21, 15.55], [1.37, 3.24, 16.2], [2.15, 0.79, 16.84], [-0.97, 2.82, 17.49], [-0.18, 0.38, 18.14], [1.37, 2.42, 18.78], [2.16, -0.02, 19.42], [-0.97, 2.02, 20.05], [2.16, 4.05, 20.7], [1.38, 1.61, 21.35], [-0.19, 3.64, 22.0], [3.71, 1.19, 22.63], [2.19, 3.22, 23.28], [0.16, 7.7, 2.6], [-1.37, 5.68, 3.24], [-2.15, 8.13, 3.88], [0.97, 6.1, 4.54], [0.18, 8.55, 5.18], [-1.37, 6.52, 5.83], [0.18, 4.49, 6.46], [0.97, 6.93, 7.1], [-2.16, 4.9, 7.75], [-1.38, 7.35, 8.4], [0.19, 5.33, 9.02], [-3.7, 7.78, 9.66], [-2.18, 5.75, 10.33], [-1.33, 8.18, 11.0], [0.15, 6.15, 11.58], [-3.62, 8.61, 12.23], [-2.38, 6.42, 12.97], [-1.03, 8.54, 13.66], [-0.16, 6.1, 14.27], [-3.35, 8.1, 14.89], [-2.51, 5.68, 15.55], [-0.97, 7.71, 16.19], [-0.19, 5.27, 16.84], [-3.31, 7.3, 17.48], [-2.53, 4.86, 18.14], [-0.97, 6.89, 18.78], [-0.18, 4.45, 19.41], [-3.31, 6.49, 20.05], [-0.18, 8.52, 20.7], [-0.97, 6.08, 21.34], [-2.53, 8.12, 22.0], [1.37, 5.66, 22.64], [-0.16, 7.69, 23.27], [7.18, 3.23, 2.6], [5.65, 1.21, 3.25], [4.87, 3.66, 3.88], [7.99, 1.63, 4.53], [7.21, 4.08, 5.18], [5.65, 2.05, 5.83], [7.21, 0.02, 6.47], [7.99, 2.46, 7.1], [4.87, 0.42, 7.75], [5.64, 2.87, 8.4], [7.21, 0.84, 9.05], [3.33, 3.3, 9.69], [4.84, 1.27, 10.32], [5.7, 3.69, 10.98], [7.19, 1.68, 11.59], [3.63, 4.2, 12.36], [4.67, 1.93, 12.97], [5.99, 4.05, 13.67], [6.88, 1.62, 14.28], [3.67, 3.64, 14.91], [4.52, 1.21, 15.56], [6.05, 3.24, 16.2], [6.84, 0.79, 16.84], [3.72, 2.82, 17.5], [4.5, 0.38, 18.14], [6.06, 2.42, 18.78], [6.84, -0.02, 19.42], [3.71, 2.02, 20.05], [6.84, 4.05, 20.7], [6.06, 1.61, 21.35], [4.5, 3.64, 22.0], [8.39, 1.19, 22.64], [6.87, 3.22, 23.28], [4.84, 7.7, 2.6], [3.31, 5.68, 3.25], [2.53, 8.13, 3.88], [5.65, 6.1, 4.53], [4.87, 8.55, 5.18], [3.31, 6.52, 5.83], [4.86, 4.49, 6.46], [5.65, 6.93, 7.1], [2.53, 4.9, 7.75], [3.3, 7.33, 8.41], [4.88, 5.32, 9.05], [0.98, 7.77, 9.69], [2.5, 5.73, 10.35], [3.34, 8.16, 11.0], [4.88, 6.2, 11.55], [1.05, 8.59, 12.22], [2.27, 6.44, 13.0], [3.66, 8.54, 13.66], [4.52, 6.07, 14.26], [1.34, 8.11, 14.9], [2.18, 5.7, 15.57], [3.72, 7.71, 16.19], [4.49, 5.26, 16.83], [1.37, 7.3, 17.49], [2.16, 4.86, 18.14], [3.71, 6.89, 18.78], [4.5, 4.45, 19.42], [1.37, 6.49, 20.05], [4.5, 8.52, 20.7], [3.72, 6.08, 21.34], [2.15, 8.12, 22.0], [6.05, 5.66, 22.63], [4.53, 7.69, 23.28], [1.97, 3.99, 12.15]]}, "run_times": ["search for forms and paths on the learned potential PET-MAD, 11 runs (96 to 161 atoms): 2 to 563 s each on 8 vCPUs (AMD EPYC, Intel Xeon).", "search for forms and paths on the learned potential PET-MAD (161 atoms): 6,355 s on 16 vCPUs (AMD EPYC).", "r²SCAN relaxations of forms, paths and saddles in the DFT code, 17 runs (160 to 161 atoms): 315 to 3,248 s each on 16 vCPUs (AMD EPYC, Intel Xeon).", "r²SCAN single point, with a search for lower electronic states, in the DFT code, 3 runs (160 atoms): 1,056 to 1,554 s each on 16 vCPUs (AMD EPYC).", "r²SCAN single point, with a search for lower electronic states, in the DFT code, 9 runs (160 to 161 atoms): 60 to 70 s each on one H100.", "PBEsol stresses of the perfect crystal, for its lattice, in the DFT code (2 atoms): 13 s on 16 vCPUs (AMD EPYC).", "PBEsol single point, with a search for lower electronic states, in the DFT code, 5 runs (160 to 161 atoms): 30 to 36 s each on one H100.", "RPBE stresses of the perfect crystal, for its lattice, in the DFT code (2 atoms): 13 s on 16 vCPUs (AMD EPYC).", "RPBE single point, with a search for lower electronic states, in the DFT code, 5 runs (160 to 161 atoms): 32 to 45 s each on one H100.", "PBEsol single point, with a search for lower electronic states, in the DFT code (160 atoms): 582 s on 16 vCPUs (AMD EPYC).", "RPBE single point, with a search for lower electronic states, in the DFT code (160 atoms): 593 s on 16 vCPUs (AMD EPYC).", "r²SCAN relaxations of forms, paths and saddles in the DFT code, 3 runs (96 to 97 atoms): 325 to 997 s each on 8 vCPUs (AMD EPYC, Intel Xeon).", "r²SCAN single point, with a search for lower electronic states, in the DFT code, 4 runs (96 to 97 atoms): 584 to 987 s each on 8 vCPUs (AMD EPYC, Intel Xeon).", "PBEsol single point, with a search for lower electronic states, in the DFT code, 4 runs (96 to 97 atoms): 355 to 1,461 s each on 8 vCPUs (AMD EPYC, Intel Xeon).", "RPBE single point, with a search for lower electronic states, in the DFT code, 4 runs (96 to 97 atoms): 338 to 732 s each on 8 vCPUs (AMD EPYC, Intel Xeon)."]}